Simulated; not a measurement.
{"series": "Thermal ALD from IrCp(CO)2 and O2", "what_changes": "the film or its face", "about": "These values are gathered from the members' own records, and the series may have further members that aren't given here. A pair of members is compared in the methods that have both. The methods disagree on it if two put it in opposite orders, each by more than any stated margin, and it's otherwise too close to tell if one is within that margin. Signs are counted likewise. A percentage is null where the mean size is within the margin. Agreement between methods doesn't show that they're right.", "quantities": [{"quantity": "the lowest temperature at which the film grows, limited or not, in K", "methods_and_checks": ["Our own mean-field simulations of thermal ALD on one face of the film, every 25 °C from 50 to 650 °C, with rate constants from plane-wave DFT: rev-vdW-DF2's structures and vibrations, and each functional's single points. Doses are 10 Pa of the precursor for 2 s and 100 Pa of each co-reactant for 10 s. optB88-vdW is close kin to rev-vdW-DF2, and RPBE has no dispersion, which can give a molecule a false barrier to landing. The model has only the film's own surface and buries free carbon only where a quantity says so, so it can miss the decomposition that ends a real window. It assumes that by-products never return, so that an uphill cycle can run, that a dose of Si or B limits itself, and that just one layer of a compound film can react in a cycle, and mixes freely. It also assumes that H and a co-reactant's own species don't crowd the precursor's, though in DFT's layers they do. Many windows rest on that, so a note gives rev-vdW-DF2's value with shared crowding where it differs. Each cycle has its own list of steps, whose choice can change a carbon-bearing precursor's growth hundreds of times, and decide whether there is any. A full layer can jam, since a step's products need their whole size in it, which can give a false lack of growth. Growth can be very sensitive to those sizes: making one residue 7% smaller cut one cycle's a hundredfold, and giving fragments that differ only in H their own sizes, in place of one, moved some onsets by over 200 K, in several functionals alike. Growth counts as the film's where it's near its composition, the precursor doesn't go on depositing with its residues, and no one foreign solid stays favoured, with over one atom a nm² of its foreign elements on the face, through all the doses (in unlimited growth, the precursor's) of the last cycle, or of most of the last ones where they swing. One usually is after some dose, so a real film may be impure. Growth doesn't count as self-limited where a longer dose of the precursor, or of a co-reactant with Al or Zn, was found to raise the deposit steeply, to several layers. All four functionals put every checked deposition from a halide, a carbonyl or RuO4 too far uphill, by about half of its enthalpy's mean size, so a lack of growth, or etching, may be false even where they agree. This model missed our pass mark against published processes (70% of each outcome right, and temperatures within 50 K, better than guessing their median and 75% in order). So did an earlier version, whose cases guided its changes. It ran at its own doses, on flat faces, and is fitted to no case, but wasn't built blind to any. Growth counted, self-limited or not, at any temperature that the paper tried, unless one foreign solid stayed favoured. The figures are rev-vdW-DF2's. Its new cases are too few for a pass. Of 6 processes that grew the metal, it grew it in 3, but all of those are just old cases with one more dose. In 6 that grew an oxide or a nitride, it grew no metal, but nothing else either. For 7 precursors, its temperatures of decomposition were a mean 219 K from the published ones (42% of the absolute temperature; +162 K with its sign), or 120 K (23%; +40 K) if their carbon can become graphite, against 85 K for guessing their median. Many of the published ones are only upper bounds, and one is disputed. On the old cases, which are no test of the changes, it grew the metal in 19 of the 24 that did (RPBE in 4, and rev-vdW-DF2 in 2 if every adsorbate crowds every other), and wrongly in 3 of the 11 that didn't. It was off by 78 K (16%; +58 K) in 18 lowest reported temperatures of growth, against 47 K for guessing, and by 267 K (50%; +255 K) in 8 of decomposition, or 126 K (24%; +37 K) with graphite, against 86 K. Temperatures outside 50 to 650 °C count as those ends, and without graphite 9 of the 15 precursors didn't decompose below 650 °C. Most of the processes that grew the metal burn the ligands of Ru, Rh or Ir, and none confirms the model's growth from a chloride, or of a silicide or an aluminide. The model also missed our pass mark on published processes for Co, Cu, Ni, Pt, W and four nitrides, with no silicide or aluminide among them. They were listed beforehand, but the model was then changed after runs on closely related cycles, and a few weren't calculated. In rev-vdW-DF2 it grew the metal in 13 of 15 that did (7 if every adsorbate crowds every other, and 4 in RPBE), though two of those were only a Cu precursor's own decomposition. The count stayed at 13 until more of nitrogen's steps were added, which made it 14, but that came after these results had been seen, so the gain is no test. It grew the metal in just 2 of 12 more that had been set aside as poorer tests. It grew a conducting nitride in 2 of 10 that did, and only from 450 °C. Of 28 that gave an oxide, another nitride or nothing, it wrongly grew the conductor in 11 (4 with that crowding), and nothing in 14. With O₂ or O₃ as the only co-reactant, all 12 processes of Co, Cu, Ni and W really gave oxides, but it gave the metal in 7. It was off by a mean 122 K (23% of the absolute temperature; +89 K with its sign) in 11 lowest reported temperatures of growth, most of all on the nitrides, against 79 K for guessing their median. In 11 temperatures of decomposition, many only bounds and none on Cu or Ni, it was off by 264 K (51%; +264 K), or 135 K (26%; +84 K) with graphite, against 66 K. Those figures count as 650 °C the 2 that didn't grow below that, and the 7 that didn't decompose (1 with graphite)."], "members": [{"member": "Ir(100)", "note": "None up to 923 K in RPBE. With shared crowding, none. The cycles already deposit from 323 K in rev-vdW-DF2 (solid IrO2) and 348 K in r²SCAN+rVV10 (solid IrO2), and only the favouring of that solid keeps this from counting. How much of it would form wasn't calculated. At 225 °C rev-vdW-DF2 favours solid C after IrCp(CO)2, by 1.08 eV an atom; and IrO2 after O2, by 0.49 eV an atom. The model keeps such atoms on top, for another dose to remove, so a real film may be less pure, or that solid. As the precursor lands, a ligand already lets go of much of its hold on the metal, so its binding includes that, and its first barriers aren't those of the whole molecule. Whether a search finds such a form is partly chance, and can make similar precursors' binding differ by over 2 eV. The precursor's carbon has no sink in the model's main runs, so any that stays shuts the face, and limits the growth by assumption. A lack of deposition by the precursor alone, or a window's upper end, is therefore no sign that it's stable. In the other limit, if its carbon can also become graphite with no barrier, which may be too easy, the precursor alone first goes on depositing at 250 °C in rev-vdW-DF2. Only bare C atoms and chains become graphite, so any other fragments can jam the face, and delay that by over 100 K. IrO2 or IrO3 leaves as fast as its vapour pressure in the model allows at 325 to 650 °C in rev-vdW-DF2; 500 to 650 °C in r²SCAN+rVV10; 350 to 650 °C in optB88-vdW. That rate is an upper bound, and the pressure can be several powers of ten off, so any etching, onset or end of growth there is unsure. Up to 400 °C the film is etched as IrO3 in only some functionals (400 °C in rev-vdW-DF2; 50 to 400 °C in RPBE), so that may be their error. At 50 °C that gas's vapour pressure is about 1e-21 Pa in rev-vdW-DF2, 1e-30 Pa in r²SCAN+rVV10, 1e-22 Pa in optB88-vdW and 1e2 Pa in RPBE.", "rev-vdW-DF2": 348.0, "r²SCAN+rVV10": 373.0, "optB88-vdW": 348.0}, {"member": "Ir(111)", "note": "None up to 923 K in RPBE. With shared crowding, none. At 325 °C rev-vdW-DF2 favours solid C after IrCp(CO)2, by 1.13 eV an atom; and IrO2 after O2, by 0.40 eV an atom. The model keeps such atoms on top, for another dose to remove, so a real film may be less pure, or that solid. As the precursor lands, a ligand already lets go of much of its hold on the metal, so its binding includes that, and its first barriers aren't those of the whole molecule. Whether a search finds such a form is partly chance, and can make similar precursors' binding differ by over 2 eV. The precursor's carbon has no sink in the model's main runs, so any that stays shuts the face, and limits the growth by assumption. A lack of deposition by the precursor alone, or a window's upper end, is therefore no sign that it's stable. In the other limit, if its carbon can also become graphite with no barrier, which may be too easy, the precursor alone first goes on depositing at 450 °C in rev-vdW-DF2. Only bare C atoms and chains become graphite, so any other fragments can jam the face, and delay that by over 100 K. IrO2 or IrO3 leaves as fast as its vapour pressure in the model allows at 325 to 650 °C in rev-vdW-DF2; 500 to 650 °C in r²SCAN+rVV10; 325 to 650 °C in optB88-vdW. That rate is an upper bound, and the pressure can be several powers of ten off, so any etching, onset or end of growth there is unsure. Up to 400 °C the film is etched as IrO3 in only some functionals (400 °C in rev-vdW-DF2; 50 to 400 °C in RPBE), so that may be their error. At 50 °C that gas's vapour pressure is about 1e-21 Pa in rev-vdW-DF2, 1e-30 Pa in r²SCAN+rVV10, 1e-22 Pa in optB88-vdW and 1e2 Pa in RPBE.", "rev-vdW-DF2": 548.0, "r²SCAN+rVV10": 573.0, "optB88-vdW": 548.0}, {"member": "Ir(211)", "note": "None up to 923 K in RPBE. With shared crowding, none. At 375 °C rev-vdW-DF2 favours solid C after IrCp(CO)2, by 0.92 eV an atom; and IrO2 after O2, by 0.36 eV an atom. The model keeps such atoms on top, for another dose to remove, so a real film may be less pure, or that solid. In the model all sites are alike, and each fragment and top has the best place that was found, so on this face every site can act as the step's edge, and the terraces have no paths of their own. As the precursor lands, a ligand already lets go of much of its hold on the metal, so its binding includes that, and its first barriers aren't those of the whole molecule. Whether a search finds such a form is partly chance, and can make similar precursors' binding differ by over 2 eV. The precursor's carbon has no sink in the model's main runs, so any that stays shuts the face, and limits the growth by assumption. A lack of deposition by the precursor alone, or a window's upper end, is therefore no sign that it's stable. In the other limit, if its carbon can also become graphite with no barrier, which may be too easy, the precursor alone first goes on depositing at 425 °C in rev-vdW-DF2. Only bare C atoms and chains become graphite, so any other fragments can jam the face, and delay that by over 100 K. IrO2 or IrO3 leaves as fast as its vapour pressure in the model allows at 325 to 650 °C in rev-vdW-DF2; 500 to 650 °C in r²SCAN+rVV10; 325 to 650 °C in optB88-vdW. That rate is an upper bound, and the pressure can be several powers of ten off, so any etching, onset or end of growth there is unsure. At 250 °C in optB88-vdW the cycles don't settle, but swing, and their mean is given. Such swings need the model's uniform layer, and may not be real. Up to 400 °C the film is etched as IrO3 in only some functionals (100 to 400 °C in RPBE), so that may be their error. At 100 °C that gas's vapour pressure is about 1e-16 Pa in rev-vdW-DF2, 1e-25 Pa in r²SCAN+rVV10, 1e-17 Pa in optB88-vdW and 1e3 Pa in RPBE. In rev-vdW-DF2 at 125 to 475 °C the cycles leave over 1.5 units of adsorbed oxide on each nm². It's crowded by its footprint, a rough rule on which the growth can depend strongly.", "rev-vdW-DF2": 598.0, "r²SCAN+rVV10": 673.0, "optB88-vdW": 523.0}], "agreement": {"margin": 25.0, "all methods": {"on_each_member's_sign": {"agree": 3, "disagree": 0}, "on_each_pair's_order": {"agree": 2, "disagree": 0, "too_close_to_tell": 1}}, "r²SCAN+rVV10 against rev-vdW-DF2": {"on_each_member's_sign": {"agree": 3, "disagree": 0}, "on_each_pair's_order": {"agree": 3, "disagree": 0}, "mean_difference": 41.7, "mean_absolute_difference_as_percent_of_the_mean_size": 8.4, "mean_absolute_difference_in_changes_between_members_as_percent_of_their_mean_size": 20.0}, "optB88-vdW against rev-vdW-DF2": {"on_each_member's_sign": {"agree": 3, "disagree": 0}, "on_each_pair's_order": {"agree": 2, "disagree": 0, "too_close_to_tell": 1}, "mean_difference": -25.0, "mean_absolute_difference_as_percent_of_the_mean_size": 5.0, "mean_absolute_difference_in_changes_between_members_as_percent_of_their_mean_size": 30.0}}}, {"quantity": "the lowest temperature at which the precursor by itself goes on depositing its metal, or a carbide, nitride, oxide or phosphide of it, in K", "methods_and_checks": ["Our own mean-field simulations of thermal ALD on one face of the film, every 25 °C from 50 to 650 °C, with rate constants from plane-wave DFT: rev-vdW-DF2's structures and vibrations, and each functional's single points. Doses are 10 Pa of the precursor for 2 s and 100 Pa of each co-reactant for 10 s. optB88-vdW is close kin to rev-vdW-DF2, and RPBE has no dispersion, which can give a molecule a false barrier to landing. The model has only the film's own surface and buries free carbon only where a quantity says so, so it can miss the decomposition that ends a real window. It assumes that by-products never return, so that an uphill cycle can run, that a dose of Si or B limits itself, and that just one layer of a compound film can react in a cycle, and mixes freely. It also assumes that H and a co-reactant's own species don't crowd the precursor's, though in DFT's layers they do. Many windows rest on that, so a note gives rev-vdW-DF2's value with shared crowding where it differs. Each cycle has its own list of steps, whose choice can change a carbon-bearing precursor's growth hundreds of times, and decide whether there is any. A full layer can jam, since a step's products need their whole size in it, which can give a false lack of growth. Growth can be very sensitive to those sizes: making one residue 7% smaller cut one cycle's a hundredfold, and giving fragments that differ only in H their own sizes, in place of one, moved some onsets by over 200 K, in several functionals alike. Growth counts as the film's where it's near its composition, the precursor doesn't go on depositing with its residues, and no one foreign solid stays favoured, with over one atom a nm² of its foreign elements on the face, through all the doses (in unlimited growth, the precursor's) of the last cycle, or of most of the last ones where they swing. One usually is after some dose, so a real film may be impure. Growth doesn't count as self-limited where a longer dose of the precursor, or of a co-reactant with Al or Zn, was found to raise the deposit steeply, to several layers. All four functionals put every checked deposition from a halide, a carbonyl or RuO4 too far uphill, by about half of its enthalpy's mean size, so a lack of growth, or etching, may be false even where they agree. This model missed our pass mark against published processes (70% of each outcome right, and temperatures within 50 K, better than guessing their median and 75% in order). So did an earlier version, whose cases guided its changes. It ran at its own doses, on flat faces, and is fitted to no case, but wasn't built blind to any. Growth counted, self-limited or not, at any temperature that the paper tried, unless one foreign solid stayed favoured. The figures are rev-vdW-DF2's. Its new cases are too few for a pass. Of 6 processes that grew the metal, it grew it in 3, but all of those are just old cases with one more dose. In 6 that grew an oxide or a nitride, it grew no metal, but nothing else either. For 7 precursors, its temperatures of decomposition were a mean 219 K from the published ones (42% of the absolute temperature; +162 K with its sign), or 120 K (23%; +40 K) if their carbon can become graphite, against 85 K for guessing their median. Many of the published ones are only upper bounds, and one is disputed. On the old cases, which are no test of the changes, it grew the metal in 19 of the 24 that did (RPBE in 4, and rev-vdW-DF2 in 2 if every adsorbate crowds every other), and wrongly in 3 of the 11 that didn't. It was off by 78 K (16%; +58 K) in 18 lowest reported temperatures of growth, against 47 K for guessing, and by 267 K (50%; +255 K) in 8 of decomposition, or 126 K (24%; +37 K) with graphite, against 86 K. Temperatures outside 50 to 650 °C count as those ends, and without graphite 9 of the 15 precursors didn't decompose below 650 °C. Most of the processes that grew the metal burn the ligands of Ru, Rh or Ir, and none confirms the model's growth from a chloride, or of a silicide or an aluminide. The model also missed our pass mark on published processes for Co, Cu, Ni, Pt, W and four nitrides, with no silicide or aluminide among them. They were listed beforehand, but the model was then changed after runs on closely related cycles, and a few weren't calculated. In rev-vdW-DF2 it grew the metal in 13 of 15 that did (7 if every adsorbate crowds every other, and 4 in RPBE), though two of those were only a Cu precursor's own decomposition. The count stayed at 13 until more of nitrogen's steps were added, which made it 14, but that came after these results had been seen, so the gain is no test. It grew the metal in just 2 of 12 more that had been set aside as poorer tests. It grew a conducting nitride in 2 of 10 that did, and only from 450 °C. Of 28 that gave an oxide, another nitride or nothing, it wrongly grew the conductor in 11 (4 with that crowding), and nothing in 14. With O₂ or O₃ as the only co-reactant, all 12 processes of Co, Cu, Ni and W really gave oxides, but it gave the metal in 7. It was off by a mean 122 K (23% of the absolute temperature; +89 K with its sign) in 11 lowest reported temperatures of growth, most of all on the nitrides, against 79 K for guessing their median. In 11 temperatures of decomposition, many only bounds and none on Cu or Ni, it was off by 264 K (51%; +264 K), or 135 K (26%; +84 K) with graphite, against 66 K. Those figures count as 650 °C the 2 that didn't grow below that, and the 7 that didn't decompose (1 with graphite)."], "members": [{"member": "Ir(100)", "note": "No temperature can be given in rev-vdW-DF2 and RPBE. With shared crowding, 798 K. As the precursor lands, a ligand already lets go of much of its hold on the metal, so its binding includes that, and its first barriers aren't those of the whole molecule. Whether a search finds such a form is partly chance, and can make similar precursors' binding differ by over 2 eV. The precursor's carbon has no sink in the model's main runs, so any that stays shuts the face, and limits the growth by assumption. A lack of deposition by the precursor alone, or a window's upper end, is therefore no sign that it's stable. In the other limit, if its carbon can also become graphite with no barrier, which may be too easy, the precursor alone first goes on depositing at 250 °C in rev-vdW-DF2. Only bare C atoms and chains become graphite, so any other fragments can jam the face, and delay that by over 100 K.", "r²SCAN+rVV10": 848.0, "optB88-vdW": 773.0}, {"member": "Ir(111)", "note": "No temperature can be given in rev-vdW-DF2, r²SCAN+rVV10, optB88-vdW and RPBE. As the precursor lands, a ligand already lets go of much of its hold on the metal, so its binding includes that, and its first barriers aren't those of the whole molecule. Whether a search finds such a form is partly chance, and can make similar precursors' binding differ by over 2 eV. The precursor's carbon has no sink in the model's main runs, so any that stays shuts the face, and limits the growth by assumption. A lack of deposition by the precursor alone, or a window's upper end, is therefore no sign that it's stable. In the other limit, if its carbon can also become graphite with no barrier, which may be too easy, the precursor alone first goes on depositing at 450 °C in rev-vdW-DF2. Only bare C atoms and chains become graphite, so any other fragments can jam the face, and delay that by over 100 K."}, {"member": "Ir(211)", "note": "No temperature can be given in rev-vdW-DF2, r²SCAN+rVV10 and RPBE. In the model all sites are alike, and each fragment and top has the best place that was found, so on this face every site can act as the step's edge, and the terraces have no paths of their own. As the precursor lands, a ligand already lets go of much of its hold on the metal, so its binding includes that, and its first barriers aren't those of the whole molecule. Whether a search finds such a form is partly chance, and can make similar precursors' binding differ by over 2 eV. The precursor's carbon has no sink in the model's main runs, so any that stays shuts the face, and limits the growth by assumption. A lack of deposition by the precursor alone, or a window's upper end, is therefore no sign that it's stable. In the other limit, if its carbon can also become graphite with no barrier, which may be too easy, the precursor alone first goes on depositing at 425 °C in rev-vdW-DF2. Only bare C atoms and chains become graphite, so any other fragments can jam the face, and delay that by over 100 K.", "optB88-vdW": 773.0}]}, {"quantity": "the lowest temperature at which one dose of the precursor by itself leaves a C atom a nm² in broken ligands, in K", "methods_and_checks": ["Our own mean-field simulations of thermal ALD on one face of the film, every 25 °C from 50 to 650 °C, with rate constants from plane-wave DFT: rev-vdW-DF2's structures and vibrations, and each functional's single points. Doses are 10 Pa of the precursor for 2 s and 100 Pa of each co-reactant for 10 s. optB88-vdW is close kin to rev-vdW-DF2, and RPBE has no dispersion, which can give a molecule a false barrier to landing. The model has only the film's own surface and buries free carbon only where a quantity says so, so it can miss the decomposition that ends a real window. It assumes that by-products never return, so that an uphill cycle can run, that a dose of Si or B limits itself, and that just one layer of a compound film can react in a cycle, and mixes freely. It also assumes that H and a co-reactant's own species don't crowd the precursor's, though in DFT's layers they do. Many windows rest on that, so a note gives rev-vdW-DF2's value with shared crowding where it differs. Each cycle has its own list of steps, whose choice can change a carbon-bearing precursor's growth hundreds of times, and decide whether there is any. A full layer can jam, since a step's products need their whole size in it, which can give a false lack of growth. Growth can be very sensitive to those sizes: making one residue 7% smaller cut one cycle's a hundredfold, and giving fragments that differ only in H their own sizes, in place of one, moved some onsets by over 200 K, in several functionals alike. Growth counts as the film's where it's near its composition, the precursor doesn't go on depositing with its residues, and no one foreign solid stays favoured, with over one atom a nm² of its foreign elements on the face, through all the doses (in unlimited growth, the precursor's) of the last cycle, or of most of the last ones where they swing. One usually is after some dose, so a real film may be impure. Growth doesn't count as self-limited where a longer dose of the precursor, or of a co-reactant with Al or Zn, was found to raise the deposit steeply, to several layers. All four functionals put every checked deposition from a halide, a carbonyl or RuO4 too far uphill, by about half of its enthalpy's mean size, so a lack of growth, or etching, may be false even where they agree. This model missed our pass mark against published processes (70% of each outcome right, and temperatures within 50 K, better than guessing their median and 75% in order). So did an earlier version, whose cases guided its changes. It ran at its own doses, on flat faces, and is fitted to no case, but wasn't built blind to any. Growth counted, self-limited or not, at any temperature that the paper tried, unless one foreign solid stayed favoured. The figures are rev-vdW-DF2's. Its new cases are too few for a pass. Of 6 processes that grew the metal, it grew it in 3, but all of those are just old cases with one more dose. In 6 that grew an oxide or a nitride, it grew no metal, but nothing else either. For 7 precursors, its temperatures of decomposition were a mean 219 K from the published ones (42% of the absolute temperature; +162 K with its sign), or 120 K (23%; +40 K) if their carbon can become graphite, against 85 K for guessing their median. Many of the published ones are only upper bounds, and one is disputed. On the old cases, which are no test of the changes, it grew the metal in 19 of the 24 that did (RPBE in 4, and rev-vdW-DF2 in 2 if every adsorbate crowds every other), and wrongly in 3 of the 11 that didn't. It was off by 78 K (16%; +58 K) in 18 lowest reported temperatures of growth, against 47 K for guessing, and by 267 K (50%; +255 K) in 8 of decomposition, or 126 K (24%; +37 K) with graphite, against 86 K. Temperatures outside 50 to 650 °C count as those ends, and without graphite 9 of the 15 precursors didn't decompose below 650 °C. Most of the processes that grew the metal burn the ligands of Ru, Rh or Ir, and none confirms the model's growth from a chloride, or of a silicide or an aluminide. The model also missed our pass mark on published processes for Co, Cu, Ni, Pt, W and four nitrides, with no silicide or aluminide among them. They were listed beforehand, but the model was then changed after runs on closely related cycles, and a few weren't calculated. In rev-vdW-DF2 it grew the metal in 13 of 15 that did (7 if every adsorbate crowds every other, and 4 in RPBE), though two of those were only a Cu precursor's own decomposition. The count stayed at 13 until more of nitrogen's steps were added, which made it 14, but that came after these results had been seen, so the gain is no test. It grew the metal in just 2 of 12 more that had been set aside as poorer tests. It grew a conducting nitride in 2 of 10 that did, and only from 450 °C. Of 28 that gave an oxide, another nitride or nothing, it wrongly grew the conductor in 11 (4 with that crowding), and nothing in 14. With O₂ or O₃ as the only co-reactant, all 12 processes of Co, Cu, Ni and W really gave oxides, but it gave the metal in 7. It was off by a mean 122 K (23% of the absolute temperature; +89 K with its sign) in 11 lowest reported temperatures of growth, most of all on the nitrides, against 79 K for guessing their median. In 11 temperatures of decomposition, many only bounds and none on Cu or Ni, it was off by 264 K (51%; +264 K), or 135 K (26%; +84 K) with graphite, against 66 K. Those figures count as 650 °C the 2 that didn't grow below that, and the 7 that didn't decompose (1 with graphite)."], "members": [{"member": "Ir(100)", "note": "Perhaps lower in rev-vdW-DF2, r²SCAN+rVV10 and optB88-vdW. As the precursor lands, a ligand already lets go of much of its hold on the metal, so its binding includes that, and its first barriers aren't those of the whole molecule. Whether a search finds such a form is partly chance, and can make similar precursors' binding differ by over 2 eV. The precursor's carbon has no sink in the model's main runs, so any that stays shuts the face, and limits the growth by assumption. A lack of deposition by the precursor alone, or a window's upper end, is therefore no sign that it's stable. In the other limit, if its carbon can also become graphite with no barrier, which may be too easy, the precursor alone first goes on depositing at 250 °C in rev-vdW-DF2. Only bare C atoms and chains become graphite, so any other fragments can jam the face, and delay that by over 100 K.", "rev-vdW-DF2": 323.0, "r²SCAN+rVV10": 323.0, "optB88-vdW": 323.0, "RPBE": 623.0}, {"member": "Ir(111)", "note": "Perhaps lower in rev-vdW-DF2, r²SCAN+rVV10 and optB88-vdW. With shared crowding, 373 K. As the precursor lands, a ligand already lets go of much of its hold on the metal, so its binding includes that, and its first barriers aren't those of the whole molecule. Whether a search finds such a form is partly chance, and can make similar precursors' binding differ by over 2 eV. The precursor's carbon has no sink in the model's main runs, so any that stays shuts the face, and limits the growth by assumption. A lack of deposition by the precursor alone, or a window's upper end, is therefore no sign that it's stable. In the other limit, if its carbon can also become graphite with no barrier, which may be too easy, the precursor alone first goes on depositing at 450 °C in rev-vdW-DF2. Only bare C atoms and chains become graphite, so any other fragments can jam the face, and delay that by over 100 K.", "rev-vdW-DF2": 323.0, "r²SCAN+rVV10": 323.0, "optB88-vdW": 323.0, "RPBE": 598.0}, {"member": "Ir(211)", "note": "Perhaps lower in rev-vdW-DF2, r²SCAN+rVV10, optB88-vdW and RPBE. In the model all sites are alike, and each fragment and top has the best place that was found, so on this face every site can act as the step's edge, and the terraces have no paths of their own. As the precursor lands, a ligand already lets go of much of its hold on the metal, so its binding includes that, and its first barriers aren't those of the whole molecule. Whether a search finds such a form is partly chance, and can make similar precursors' binding differ by over 2 eV. The precursor's carbon has no sink in the model's main runs, so any that stays shuts the face, and limits the growth by assumption. A lack of deposition by the precursor alone, or a window's upper end, is therefore no sign that it's stable. In the other limit, if its carbon can also become graphite with no barrier, which may be too easy, the precursor alone first goes on depositing at 425 °C in rev-vdW-DF2. Only bare C atoms and chains become graphite, so any other fragments can jam the face, and delay that by over 100 K.", "rev-vdW-DF2": 323.0, "r²SCAN+rVV10": 323.0, "optB88-vdW": 323.0, "RPBE": 323.0}], "agreement": {"margin": 25.0, "all methods but RPBE": {"on_each_member's_sign": {"agree": 3, "disagree": 0}, "on_each_pair's_order": {"agree": 0, "disagree": 0, "too_close_to_tell": 3}}, "all methods": {"on_each_member's_sign": {"agree": 3, "disagree": 0}, "on_each_pair's_order": {"agree": 0, "disagree": 0, "too_close_to_tell": 3}}, "r²SCAN+rVV10 against rev-vdW-DF2": {"on_each_member's_sign": {"agree": 3, "disagree": 0}, "on_each_pair's_order": {"agree": 0, "disagree": 0, "too_close_to_tell": 3}, "mean_difference": 0.0, "mean_absolute_difference_as_percent_of_the_mean_size": 0.0, "mean_absolute_difference_in_changes_between_members_as_percent_of_their_mean_size": null}, "optB88-vdW against rev-vdW-DF2": {"on_each_member's_sign": {"agree": 3, "disagree": 0}, "on_each_pair's_order": {"agree": 0, "disagree": 0, "too_close_to_tell": 3}, "mean_difference": 0.0, "mean_absolute_difference_as_percent_of_the_mean_size": 0.0, "mean_absolute_difference_in_changes_between_members_as_percent_of_their_mean_size": null}, "RPBE against rev-vdW-DF2": {"on_each_member's_sign": {"agree": 3, "disagree": 0}, "on_each_pair's_order": {"agree": 0, "disagree": 0, "too_close_to_tell": 3}, "mean_difference": 192.0, "mean_absolute_difference_as_percent_of_the_mean_size": 59.3, "mean_absolute_difference_in_changes_between_members_as_percent_of_their_mean_size": null}}}, {"quantity": "the lowest temperature at which the precursor by itself goes on depositing if its carbon can also become graphite with no barrier, in K", "methods_and_checks": ["Our own mean-field simulations of thermal ALD on one face of the film, every 25 °C from 50 to 650 °C, with rate constants from plane-wave DFT: rev-vdW-DF2's structures and vibrations, and each functional's single points. Doses are 10 Pa of the precursor for 2 s and 100 Pa of each co-reactant for 10 s. optB88-vdW is close kin to rev-vdW-DF2, and RPBE has no dispersion, which can give a molecule a false barrier to landing. The model has only the film's own surface and buries free carbon only where a quantity says so, so it can miss the decomposition that ends a real window. It assumes that by-products never return, so that an uphill cycle can run, that a dose of Si or B limits itself, and that just one layer of a compound film can react in a cycle, and mixes freely. It also assumes that H and a co-reactant's own species don't crowd the precursor's, though in DFT's layers they do. Many windows rest on that, so a note gives rev-vdW-DF2's value with shared crowding where it differs. Each cycle has its own list of steps, whose choice can change a carbon-bearing precursor's growth hundreds of times, and decide whether there is any. A full layer can jam, since a step's products need their whole size in it, which can give a false lack of growth. Growth can be very sensitive to those sizes: making one residue 7% smaller cut one cycle's a hundredfold, and giving fragments that differ only in H their own sizes, in place of one, moved some onsets by over 200 K, in several functionals alike. Growth counts as the film's where it's near its composition, the precursor doesn't go on depositing with its residues, and no one foreign solid stays favoured, with over one atom a nm² of its foreign elements on the face, through all the doses (in unlimited growth, the precursor's) of the last cycle, or of most of the last ones where they swing. One usually is after some dose, so a real film may be impure. Growth doesn't count as self-limited where a longer dose of the precursor, or of a co-reactant with Al or Zn, was found to raise the deposit steeply, to several layers. All four functionals put every checked deposition from a halide, a carbonyl or RuO4 too far uphill, by about half of its enthalpy's mean size, so a lack of growth, or etching, may be false even where they agree. This model missed our pass mark against published processes (70% of each outcome right, and temperatures within 50 K, better than guessing their median and 75% in order). So did an earlier version, whose cases guided its changes. It ran at its own doses, on flat faces, and is fitted to no case, but wasn't built blind to any. Growth counted, self-limited or not, at any temperature that the paper tried, unless one foreign solid stayed favoured. The figures are rev-vdW-DF2's. Its new cases are too few for a pass. Of 6 processes that grew the metal, it grew it in 3, but all of those are just old cases with one more dose. In 6 that grew an oxide or a nitride, it grew no metal, but nothing else either. For 7 precursors, its temperatures of decomposition were a mean 219 K from the published ones (42% of the absolute temperature; +162 K with its sign), or 120 K (23%; +40 K) if their carbon can become graphite, against 85 K for guessing their median. Many of the published ones are only upper bounds, and one is disputed. On the old cases, which are no test of the changes, it grew the metal in 19 of the 24 that did (RPBE in 4, and rev-vdW-DF2 in 2 if every adsorbate crowds every other), and wrongly in 3 of the 11 that didn't. It was off by 78 K (16%; +58 K) in 18 lowest reported temperatures of growth, against 47 K for guessing, and by 267 K (50%; +255 K) in 8 of decomposition, or 126 K (24%; +37 K) with graphite, against 86 K. Temperatures outside 50 to 650 °C count as those ends, and without graphite 9 of the 15 precursors didn't decompose below 650 °C. Most of the processes that grew the metal burn the ligands of Ru, Rh or Ir, and none confirms the model's growth from a chloride, or of a silicide or an aluminide. The model also missed our pass mark on published processes for Co, Cu, Ni, Pt, W and four nitrides, with no silicide or aluminide among them. They were listed beforehand, but the model was then changed after runs on closely related cycles, and a few weren't calculated. In rev-vdW-DF2 it grew the metal in 13 of 15 that did (7 if every adsorbate crowds every other, and 4 in RPBE), though two of those were only a Cu precursor's own decomposition. The count stayed at 13 until more of nitrogen's steps were added, which made it 14, but that came after these results had been seen, so the gain is no test. It grew the metal in just 2 of 12 more that had been set aside as poorer tests. It grew a conducting nitride in 2 of 10 that did, and only from 450 °C. Of 28 that gave an oxide, another nitride or nothing, it wrongly grew the conductor in 11 (4 with that crowding), and nothing in 14. With O₂ or O₃ as the only co-reactant, all 12 processes of Co, Cu, Ni and W really gave oxides, but it gave the metal in 7. It was off by a mean 122 K (23% of the absolute temperature; +89 K with its sign) in 11 lowest reported temperatures of growth, most of all on the nitrides, against 79 K for guessing their median. In 11 temperatures of decomposition, many only bounds and none on Cu or Ni, it was off by 264 K (51%; +264 K), or 135 K (26%; +84 K) with graphite, against 66 K. Those figures count as 650 °C the 2 that didn't grow below that, and the 7 that didn't decompose (1 with graphite)."], "members": [{"member": "Ir(100)", "note": "With shared crowding, 573 K. As the precursor lands, a ligand already lets go of much of its hold on the metal, so its binding includes that, and its first barriers aren't those of the whole molecule. Whether a search finds such a form is partly chance, and can make similar precursors' binding differ by over 2 eV. The precursor's carbon has no sink in the model's main runs, so any that stays shuts the face, and limits the growth by assumption. A lack of deposition by the precursor alone, or a window's upper end, is therefore no sign that it's stable. In the other limit, if its carbon can also become graphite with no barrier, which may be too easy, the precursor alone first goes on depositing at 250 °C in rev-vdW-DF2. Only bare C atoms and chains become graphite, so any other fragments can jam the face, and delay that by over 100 K.", "rev-vdW-DF2": 523.0, "r²SCAN+rVV10": 523.0, "optB88-vdW": 623.0, "RPBE": 598.0}, {"member": "Ir(111)", "note": "As the precursor lands, a ligand already lets go of much of its hold on the metal, so its binding includes that, and its first barriers aren't those of the whole molecule. Whether a search finds such a form is partly chance, and can make similar precursors' binding differ by over 2 eV. The precursor's carbon has no sink in the model's main runs, so any that stays shuts the face, and limits the growth by assumption. A lack of deposition by the precursor alone, or a window's upper end, is therefore no sign that it's stable. In the other limit, if its carbon can also become graphite with no barrier, which may be too easy, the precursor alone first goes on depositing at 450 °C in rev-vdW-DF2. Only bare C atoms and chains become graphite, so any other fragments can jam the face, and delay that by over 100 K.", "rev-vdW-DF2": 723.0, "r²SCAN+rVV10": 748.0, "optB88-vdW": 723.0, "RPBE": 673.0}, {"member": "Ir(211)", "note": "In the model all sites are alike, and each fragment and top has the best place that was found, so on this face every site can act as the step's edge, and the terraces have no paths of their own. As the precursor lands, a ligand already lets go of much of its hold on the metal, so its binding includes that, and its first barriers aren't those of the whole molecule. Whether a search finds such a form is partly chance, and can make similar precursors' binding differ by over 2 eV. The precursor's carbon has no sink in the model's main runs, so any that stays shuts the face, and limits the growth by assumption. A lack of deposition by the precursor alone, or a window's upper end, is therefore no sign that it's stable. In the other limit, if its carbon can also become graphite with no barrier, which may be too easy, the precursor alone first goes on depositing at 425 °C in rev-vdW-DF2. Only bare C atoms and chains become graphite, so any other fragments can jam the face, and delay that by over 100 K.", "rev-vdW-DF2": 698.0, "r²SCAN+rVV10": 698.0, "optB88-vdW": 698.0, "RPBE": 648.0}], "agreement": {"margin": 25.0, "all methods but RPBE": {"on_each_member's_sign": {"agree": 3, "disagree": 0}, "on_each_pair's_order": {"agree": 2, "disagree": 0, "too_close_to_tell": 1}}, "all methods": {"on_each_member's_sign": {"agree": 3, "disagree": 0}, "on_each_pair's_order": {"agree": 2, "disagree": 0, "too_close_to_tell": 1}}, "r²SCAN+rVV10 against rev-vdW-DF2": {"on_each_member's_sign": {"agree": 3, "disagree": 0}, "on_each_pair's_order": {"agree": 2, "disagree": 0, "too_close_to_tell": 1}, "mean_difference": 8.33, "mean_absolute_difference_as_percent_of_the_mean_size": 1.3, "mean_absolute_difference_in_changes_between_members_as_percent_of_their_mean_size": 12.5}, "optB88-vdW against rev-vdW-DF2": {"on_each_member's_sign": {"agree": 3, "disagree": 0}, "on_each_pair's_order": {"agree": 2, "disagree": 0, "too_close_to_tell": 1}, "mean_difference": 33.3, "mean_absolute_difference_as_percent_of_the_mean_size": 5.1, "mean_absolute_difference_in_changes_between_members_as_percent_of_their_mean_size": 50.0}, "RPBE against rev-vdW-DF2": {"on_each_member's_sign": {"agree": 3, "disagree": 0}, "on_each_pair's_order": {"agree": 2, "disagree": 0, "too_close_to_tell": 1}, "mean_difference": -8.33, "mean_absolute_difference_as_percent_of_the_mean_size": 9.0, "mean_absolute_difference_in_changes_between_members_as_percent_of_their_mean_size": 62.5}}}, {"quantity": "the width of the film's window of self-limited growth up to 400 °C, in K (25 for each temperature in it)", "methods_and_checks": ["Our own mean-field simulations of thermal ALD on one face of the film, every 25 °C from 50 to 650 °C, with rate constants from plane-wave DFT: rev-vdW-DF2's structures and vibrations, and each functional's single points. Doses are 10 Pa of the precursor for 2 s and 100 Pa of each co-reactant for 10 s. optB88-vdW is close kin to rev-vdW-DF2, and RPBE has no dispersion, which can give a molecule a false barrier to landing. The model has only the film's own surface and buries free carbon only where a quantity says so, so it can miss the decomposition that ends a real window. It assumes that by-products never return, so that an uphill cycle can run, that a dose of Si or B limits itself, and that just one layer of a compound film can react in a cycle, and mixes freely. It also assumes that H and a co-reactant's own species don't crowd the precursor's, though in DFT's layers they do. Many windows rest on that, so a note gives rev-vdW-DF2's value with shared crowding where it differs. Each cycle has its own list of steps, whose choice can change a carbon-bearing precursor's growth hundreds of times, and decide whether there is any. A full layer can jam, since a step's products need their whole size in it, which can give a false lack of growth. Growth can be very sensitive to those sizes: making one residue 7% smaller cut one cycle's a hundredfold, and giving fragments that differ only in H their own sizes, in place of one, moved some onsets by over 200 K, in several functionals alike. Growth counts as the film's where it's near its composition, the precursor doesn't go on depositing with its residues, and no one foreign solid stays favoured, with over one atom a nm² of its foreign elements on the face, through all the doses (in unlimited growth, the precursor's) of the last cycle, or of most of the last ones where they swing. One usually is after some dose, so a real film may be impure. Growth doesn't count as self-limited where a longer dose of the precursor, or of a co-reactant with Al or Zn, was found to raise the deposit steeply, to several layers. All four functionals put every checked deposition from a halide, a carbonyl or RuO4 too far uphill, by about half of its enthalpy's mean size, so a lack of growth, or etching, may be false even where they agree. This model missed our pass mark against published processes (70% of each outcome right, and temperatures within 50 K, better than guessing their median and 75% in order). So did an earlier version, whose cases guided its changes. It ran at its own doses, on flat faces, and is fitted to no case, but wasn't built blind to any. Growth counted, self-limited or not, at any temperature that the paper tried, unless one foreign solid stayed favoured. The figures are rev-vdW-DF2's. Its new cases are too few for a pass. Of 6 processes that grew the metal, it grew it in 3, but all of those are just old cases with one more dose. In 6 that grew an oxide or a nitride, it grew no metal, but nothing else either. For 7 precursors, its temperatures of decomposition were a mean 219 K from the published ones (42% of the absolute temperature; +162 K with its sign), or 120 K (23%; +40 K) if their carbon can become graphite, against 85 K for guessing their median. Many of the published ones are only upper bounds, and one is disputed. On the old cases, which are no test of the changes, it grew the metal in 19 of the 24 that did (RPBE in 4, and rev-vdW-DF2 in 2 if every adsorbate crowds every other), and wrongly in 3 of the 11 that didn't. It was off by 78 K (16%; +58 K) in 18 lowest reported temperatures of growth, against 47 K for guessing, and by 267 K (50%; +255 K) in 8 of decomposition, or 126 K (24%; +37 K) with graphite, against 86 K. Temperatures outside 50 to 650 °C count as those ends, and without graphite 9 of the 15 precursors didn't decompose below 650 °C. Most of the processes that grew the metal burn the ligands of Ru, Rh or Ir, and none confirms the model's growth from a chloride, or of a silicide or an aluminide. The model also missed our pass mark on published processes for Co, Cu, Ni, Pt, W and four nitrides, with no silicide or aluminide among them. They were listed beforehand, but the model was then changed after runs on closely related cycles, and a few weren't calculated. In rev-vdW-DF2 it grew the metal in 13 of 15 that did (7 if every adsorbate crowds every other, and 4 in RPBE), though two of those were only a Cu precursor's own decomposition. The count stayed at 13 until more of nitrogen's steps were added, which made it 14, but that came after these results had been seen, so the gain is no test. It grew the metal in just 2 of 12 more that had been set aside as poorer tests. It grew a conducting nitride in 2 of 10 that did, and only from 450 °C. Of 28 that gave an oxide, another nitride or nothing, it wrongly grew the conductor in 11 (4 with that crowding), and nothing in 14. With O₂ or O₃ as the only co-reactant, all 12 processes of Co, Cu, Ni and W really gave oxides, but it gave the metal in 7. It was off by a mean 122 K (23% of the absolute temperature; +89 K with its sign) in 11 lowest reported temperatures of growth, most of all on the nitrides, against 79 K for guessing their median. In 11 temperatures of decomposition, many only bounds and none on Cu or Ni, it was off by 264 K (51%; +264 K), or 135 K (26%; +84 K) with graphite, against 66 K. Those figures count as 650 °C the 2 that didn't grow below that, and the 7 that didn't decompose (1 with graphite)."], "members": [{"member": "Ir(100)", "note": "With shared crowding, 0 K. The precursor's own deposition leaves 175 K of rev-vdW-DF2's window if its carbon can also become graphite with no barrier. At 225 °C rev-vdW-DF2 favours solid C after IrCp(CO)2, by 1.08 eV an atom; and IrO2 after O2, by 0.49 eV an atom. The model keeps such atoms on top, for another dose to remove, so a real film may be less pure, or that solid. As the precursor lands, a ligand already lets go of much of its hold on the metal, so its binding includes that, and its first barriers aren't those of the whole molecule. Whether a search finds such a form is partly chance, and can make similar precursors' binding differ by over 2 eV. The precursor's carbon has no sink in the model's main runs, so any that stays shuts the face, and limits the growth by assumption. A lack of deposition by the precursor alone, or a window's upper end, is therefore no sign that it's stable. In the other limit, if its carbon can also become graphite with no barrier, which may be too easy, the precursor alone first goes on depositing at 250 °C in rev-vdW-DF2. Only bare C atoms and chains become graphite, so any other fragments can jam the face, and delay that by over 100 K. IrO2 or IrO3 leaves as fast as its vapour pressure in the model allows at 325 to 650 °C in rev-vdW-DF2; 500 to 650 °C in r²SCAN+rVV10; 350 to 650 °C in optB88-vdW. That rate is an upper bound, and the pressure can be several powers of ten off, so any etching, onset or end of growth there is unsure. Up to 400 °C the film is etched as IrO3 in only some functionals (400 °C in rev-vdW-DF2; 50 to 400 °C in RPBE), so that may be their error. At 50 °C that gas's vapour pressure is about 1e-21 Pa in rev-vdW-DF2, 1e-30 Pa in r²SCAN+rVV10, 1e-22 Pa in optB88-vdW and 1e2 Pa in RPBE.", "rev-vdW-DF2": 325.0, "r²SCAN+rVV10": 325.0, "optB88-vdW": 350.0, "RPBE": 0.0}, {"member": "Ir(111)", "note": "With shared crowding, 0 K. At 325 °C rev-vdW-DF2 favours solid C after IrCp(CO)2, by 1.13 eV an atom; and IrO2 after O2, by 0.40 eV an atom. The model keeps such atoms on top, for another dose to remove, so a real film may be less pure, or that solid. As the precursor lands, a ligand already lets go of much of its hold on the metal, so its binding includes that, and its first barriers aren't those of the whole molecule. Whether a search finds such a form is partly chance, and can make similar precursors' binding differ by over 2 eV. The precursor's carbon has no sink in the model's main runs, so any that stays shuts the face, and limits the growth by assumption. A lack of deposition by the precursor alone, or a window's upper end, is therefore no sign that it's stable. In the other limit, if its carbon can also become graphite with no barrier, which may be too easy, the precursor alone first goes on depositing at 450 °C in rev-vdW-DF2. Only bare C atoms and chains become graphite, so any other fragments can jam the face, and delay that by over 100 K. IrO2 or IrO3 leaves as fast as its vapour pressure in the model allows at 325 to 650 °C in rev-vdW-DF2; 500 to 650 °C in r²SCAN+rVV10; 325 to 650 °C in optB88-vdW. That rate is an upper bound, and the pressure can be several powers of ten off, so any etching, onset or end of growth there is unsure. Up to 400 °C the film is etched as IrO3 in only some functionals (400 °C in rev-vdW-DF2; 50 to 400 °C in RPBE), so that may be their error. At 50 °C that gas's vapour pressure is about 1e-21 Pa in rev-vdW-DF2, 1e-30 Pa in r²SCAN+rVV10, 1e-22 Pa in optB88-vdW and 1e2 Pa in RPBE.", "rev-vdW-DF2": 125.0, "r²SCAN+rVV10": 125.0, "optB88-vdW": 150.0, "RPBE": 0.0}, {"member": "Ir(211)", "note": "With shared crowding, 0 K. At 375 °C rev-vdW-DF2 favours solid C after IrCp(CO)2, by 0.92 eV an atom; and IrO2 after O2, by 0.36 eV an atom. The model keeps such atoms on top, for another dose to remove, so a real film may be less pure, or that solid. In the model all sites are alike, and each fragment and top has the best place that was found, so on this face every site can act as the step's edge, and the terraces have no paths of their own. As the precursor lands, a ligand already lets go of much of its hold on the metal, so its binding includes that, and its first barriers aren't those of the whole molecule. Whether a search finds such a form is partly chance, and can make similar precursors' binding differ by over 2 eV. The precursor's carbon has no sink in the model's main runs, so any that stays shuts the face, and limits the growth by assumption. A lack of deposition by the precursor alone, or a window's upper end, is therefore no sign that it's stable. In the other limit, if its carbon can also become graphite with no barrier, which may be too easy, the precursor alone first goes on depositing at 425 °C in rev-vdW-DF2. Only bare C atoms and chains become graphite, so any other fragments can jam the face, and delay that by over 100 K. IrO2 or IrO3 leaves as fast as its vapour pressure in the model allows at 325 to 650 °C in rev-vdW-DF2; 500 to 650 °C in r²SCAN+rVV10; 325 to 650 °C in optB88-vdW. That rate is an upper bound, and the pressure can be several powers of ten off, so any etching, onset or end of growth there is unsure. At 250 °C in optB88-vdW the cycles don't settle, but swing, and their mean is given. Such swings need the model's uniform layer, and may not be real. Up to 400 °C the film is etched as IrO3 in only some functionals (100 to 400 °C in RPBE), so that may be their error. At 100 °C that gas's vapour pressure is about 1e-16 Pa in rev-vdW-DF2, 1e-25 Pa in r²SCAN+rVV10, 1e-17 Pa in optB88-vdW and 1e3 Pa in RPBE. In rev-vdW-DF2 at 125 to 475 °C the cycles leave over 1.5 units of adsorbed oxide on each nm². It's crowded by its footprint, a rough rule on which the growth can depend strongly.", "rev-vdW-DF2": 100.0, "r²SCAN+rVV10": 25.0, "optB88-vdW": 175.0, "RPBE": 0.0}], "agreement": {"margin": 25.0, "all methods but RPBE": {"on_each_member's_sign": {"agree": 2, "disagree": 0, "too_close_to_tell": 1}, "on_each_pair's_order": {"agree": 2, "disagree": 0, "too_close_to_tell": 1}}, "all methods": {"on_each_member's_sign": {"agree": 0, "disagree": 0, "too_close_to_tell": 3}, "on_each_pair's_order": {"agree": 0, "disagree": 0, "too_close_to_tell": 3}}, "r²SCAN+rVV10 against rev-vdW-DF2": {"on_each_member's_sign": {"agree": 2, "disagree": 0, "too_close_to_tell": 1}, "on_each_pair's_order": {"agree": 2, "disagree": 0, "too_close_to_tell": 1}, "mean_difference": -25.0, "mean_absolute_difference_as_percent_of_the_mean_size": 13.6, "mean_absolute_difference_in_changes_between_members_as_percent_of_their_mean_size": 33.3}, "optB88-vdW against rev-vdW-DF2": {"on_each_member's_sign": {"agree": 3, "disagree": 0}, "on_each_pair's_order": {"agree": 2, "disagree": 0, "too_close_to_tell": 1}, "mean_difference": 41.7, "mean_absolute_difference_as_percent_of_the_mean_size": 22.7, "mean_absolute_difference_in_changes_between_members_as_percent_of_their_mean_size": 22.2}, "RPBE against rev-vdW-DF2": {"on_each_member's_sign": {"agree": 0, "disagree": 0, "too_close_to_tell": 3}, "on_each_pair's_order": {"agree": 0, "disagree": 0, "too_close_to_tell": 3}, "mean_difference": -183.0, "mean_absolute_difference_as_percent_of_the_mean_size": 100.0, "mean_absolute_difference_in_changes_between_members_as_percent_of_their_mean_size": 100.0}}}]}